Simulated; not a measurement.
{"formula": "Ta4Nb3Ni6", "space_group": "R-3m", "property": "orbital make-up of the electronic states", "method": {"name": "r²SCAN, with Löwdin's projections of the states", "program": "our DFT code", "known_error": "In our tests on 61 crystals, our DFT code and VASP agreed within 0.05 eV on a centre and 1 point on a share nine times in ten, but another choice of orbitals often changes a share by 10 to 60% of itself, and typically moves a centre by 0.1 eV, or by 0.3 for an early metal's d and 0.7 for a metal's p."}, "notes": ["Our DFT code projects the states on free atoms' orbitals, made orthogonal by Löwdin's method, and our own script averages over energy, so counts and shares are approximate.", "A shell's centre is the mean energy of the middle 80% of its filled states, over all its element's atoms, and its marks are the means around their 10% and 90% points. Its count includes its share of the bonds, so a formally empty shell has one too.", "Energies are from the Fermi level, and states are counted down to −12 eV, or −17 for Ta 5d and Nb 4d. A shell may have gaps between its marks, so its centre is a mean and needn't be a level. Weight in a distant band can pull a mark far out, and the centre too.", "Densities of states are of both spins, and are converged to about 5%, except beside narrow peaks and in dips. Those at the Fermi level are averaged over about 0.1 eV, so beside a steep edge they take in its tail.", "The rest of the states lies in shells that aren't named, such as most elements' outer s, or in no orbital, as between the atoms. Most metals' empty p shells aren't projected on, so their neighbours' counts and shares take in part of that weight.", "These states are calculated without spin–orbit coupling, which would split Ta 5d."], "values": {"filled_shells": {"Ta 5d": {"electrons_per_atom": 4.1, "centre_eV": -2.5, "lower_mark_eV": -4.8, "upper_mark_eV": -0.5}, "Nb 4d": {"electrons_per_atom": 4.4, "centre_eV": -2.26, "lower_mark_eV": -4.5, "upper_mark_eV": -0.4}, "Ni 3d": {"electrons_per_atom": 8.7, "centre_eV": -2.44, "lower_mark_eV": -3.9, "upper_mark_eV": -1.0}}, "states_at_the_fermi_level_per_eV_per_atom": 1.03, "mean_states_per_eV_per_atom_in_ranges_from_the_fermi_level": {"−1.5 to 0 eV": 1.14, "−0.3 to 0 eV": 1.08, "0 to 0.3 eV": 0.8, "0 to 1.5 eV": 0.76}, "shares_at_the_fermi_level_percent": {"Ni 3d": 36, "Nb 4d": 29, "Ta 5d": 26, "the rest": 9}, "states_at_the_fermi_level_per_eV_per_atom_of_its_element": {"Ta 5d": 0.88, "Nb 4d": 1.29, "Ni 3d": 0.8}}, "structure": {"cell": {"a": 4.886, "c": 26.904}, "sites": [["Ta", "6c", 0, 0, 0.1642], ["Ta", "6c", 0, 0, 0.4506], ["Nb", "3a", 0, 0, 0], ["Nb", "6c", 0, 0, 0.3452], ["Ni", "18h", 0.164, 0.836, 0.7458]], "relaxed_in": "r²SCAN", "starting_structure": "a guess, made by putting other elements into another crystal's structure, and relaxing or resizing it with learned potentials"}, "ground_state": {"method": "r²SCAN", "program": "our DFT code", "energy_above_hull_meV_per_atom": 4, "magnetic_order": "none"}, "notes_on_the_results": {"notes": ["Within 1.5 eV of the Fermi level the density of states, per eV and atom and averaged over about 0.1 eV, is highest (2.04) at the lower end of that range. Within 1.5 eV of the Fermi level it is lowest (0.55) at the upper end of that range."]}, "run_times": {"this_property": ["Our DFT code, r²SCAN single point with density of states (13 atoms, 9×9×9 k-mesh, 16×16×16 k-mesh for the density of states): 56 s on 16 vCPUs (AMD EPYC)."]}}